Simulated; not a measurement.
{"formula": "SrIn2N2", "space_group": "P6_3/mmc", "property": "elastic stiffness", "method": {"name": "r²SCAN, from the stresses under strains of about 1% with the atoms relaxed, at 0 K", "program": "dft", "known_error": "In our tests of r²SCAN on semiconductors and insulators without moments, the bulk modulus was typically 6% from the measured one (167 crystals), and the shear modulus 4%, mostly too high (57)."}, "notes": ["The constants are the independent ones, in Voigt's notation, with x along a and y in the plane of a and b.", "The first three moduli are a polycrystal's, as Hill's means of Reuss's and Voigt's bounds, and they give the sound speeds and the Debye temperature. The hydrostatic bulk modulus is a single crystal's, in the limit of zero pressure. The minimum conductivity is Cahill's estimate of what vibrations alone would carry in the same solid fully disordered, at high temperature, and isn't the crystal's.", "An elastically stable crystal can still have unstable vibrations."], "structure": {"cell": {"a": 3.51, "c": 16.485}, "sites": [["Sr", "2a", 0, 0, 0], ["In", "4f", "1/3", "2/3", 0.1652], ["N", "4f", "1/3", "2/3", 0.6019]], "relaxed_in": "r²SCAN", "starting_structure": "a guess, made by putting other elements into another crystal's structure, and relaxing or resizing it with learned potentials"}, "values": {"bulk_modulus_GPa": 98.7, "shear_modulus_GPa": 63.0, "young_modulus_GPa": 156, "poisson_ratio": 0.24, "elastically_stable": true, "elastic_constants_GPa": {"C11": 192, "C12": 52.0, "C13": 43.4, "C33": 229, "C44": 48.1}, "density_g_per_cm3": 6.52, "hydrostatic_bulk_modulus_GPa": 98.5, "bulk_modulus_bounds_GPa": [98.5, 98.9], "shear_modulus_bounds_GPa": [61.3, 64.8], "universal_anisotropy_index": 0.29, "bulk_over_shear_modulus": 1.57, "young_moduli_along_x_y_z_GPa": [173, 173, 213], "linear_compressibilities_along_x_y_z_per_TPa": [3.57, 3.57, 3.02], "longitudinal_sound_speed_km_per_s": 5.29, "transverse_sound_speed_km_per_s": 3.11, "mean_sound_speed_km_per_s": 3.45, "debye_temperature_K": 395, "minimum_lattice_thermal_conductivity_W_per_m_K": 0.95}, "ground_state": {"method": "r²SCAN", "program": "dft", "energy_above_hull_meV_per_atom": 0, "magnetic_order": "none"}, "notes_on_the_results": {"notes": ["The remaining notes are on the crystal's structure and ground state.", "At its size, the gap in r²SCAN is typically 20 to 40% too narrow, by our tests, and can be under half the real one."]}, "run_times": {"this_property": ["r²SCAN relaxation in a fixed cell for the elastic constants, 5 runs (10 atoms, 432 k-points): from 7 s (1 step) to 32 s (4 steps) on 16 vCPUs (AMD EPYC), summing to 83 s."]}}